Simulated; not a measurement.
{"formula": "Ca4Pd3Au", "space_group": "Pmm2", "property": "Bader charges", "method": {"name": "r²SCAN, with Bader's analysis of the density", "program": "our DFT code", "known_error": "In our tests on over 100 crystals, our DFT code's and VASP's mean charges of an element differed by 0.01 e in the median, and by about 0.3 e at most, in perchlorates, where our DFT code's match a calculation with all the electrons."}, "notes": ["Sites are numbered by element in the order of the structure's list, and are given only where an element's atoms differ by 0.05 e or more.", "A Bader charge is not an oxidation state: in a salt it's usually smaller, and in an alloy it also counts how the atoms share the space.", "Our own script averages the atoms' charges, and gives any maximum of the density on a bond between two like atoms of a non-metal or metalloid to those atoms.", "Electrons between the atoms, as in an electride, count as an atom's unless the density has a maximum there.", "The values leave out spin–orbit coupling."], "caution": "The crystal's structure or ground state is in some doubt; see the notes after the results.", "structure": {"cell": {"a": 3.957, "b": 4.426, "c": 10.836}, "sites": [["Ca", "1a", 0, 0, 0], ["Ca", "1b", 0, 0.5, 0.2892], ["Ca", "1c", 0.5, 0, 0.5057], ["Ca", "1d", 0.5, 0.5, 0.7775], ["Pd", "1a", 0, 0, 0.7202], ["Pd", "1b", 0, 0.5, 0.5661], ["Pd", "1c", 0.5, 0, 0.2215], ["Au", "1d", 0.5, 0.5, 0.0653]], "relaxed_in": "r²SCAN", "starting_structure": "a guess, made by putting other elements into another crystal's structure, and relaxing or resizing it with learned potentials"}, "values": {"mean_charges_e": {"Ca": 1.36, "Pd": -1.37, "Au": -1.34}, "charges_of_unlike_sites_e": {"Pd1": -1.4, "Pd2": -1.39, "Pd3": -1.31}, "mean_basin_volumes_Å3": {"Ca": 14.6, "Pd": 32.4, "Au": 34.1}}, "ground_state": {"method": "r²SCAN", "program": "our DFT code", "energy_above_hull_meV_per_atom": 0, "magnetic_order": "none"}, "notes_on_the_results": {"notes": ["The remaining notes are on the crystal's structure and ground state.", "Learned potentials relaxed some other structures of this formula and put them higher, and DFT didn't calculate them, so one may still be lower."]}, "run_times": {"this_property": ["Our DFT code, r²SCAN single point with Bader charges (8 atoms, 432 k-points): 22 s on 4 vCPUs (AMD EPYC)."]}}